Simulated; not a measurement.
{"formula": "Nb3AsP6O24", "space_group": "R3", "property": "band gap", "method": {"name": "HSE06, without phonons or spin–orbit coupling, but for the values that name the coupling", "program": "dft", "known_error": "In our tests on 25 oxides of early transition metals to which it gave 2 to 4 eV, HSE06 missed the measured gap, mostly an edge of absorption, by 0.4 eV on average, and was usually too wide."}, "notes": ["Coordinates of k are in the reciprocal axes of the conventional cell."], "values": {"band_gap_eV": 3.17, "gap_type": "direct", "valence_top_at": "zone-boundary point k = (0, 0, 1.5)", "conduction_bottom_at": "zone-boundary point k = (0, 0, 1.5)", "least_direct_gap_eV": 3.17, "band_gap_with_spin_orbit_eV": 3.16}, "structure": {"cell": {"a": 8.66, "c": 22.363}, "sites": [["Nb", "3a", 0, 0, 0], ["Nb", "3a", 0, 0, 0.2161], ["Nb", "3a", 0, 0, 0.4956], ["As", "3a", 0, 0, 0.7098], ["P", "9b", 0.0089, 0.7293, 0.1059], ["P", "9b", 0.0543, 0.3866, 0.2735], ["O", "9b", 0.0207, 0.1952, 0.5493], ["O", "9b", 0.02, 0.8307, 0.1639], ["O", "9b", 0.069, 0.8625, 0.053], ["O", "9b", 0.0799, 0.8396, 0.7645], ["O", "9b", 0.1456, 0.4718, 0.9299], ["O", "9b", 0.1565, 0.6788, 0.113], ["O", "9b", 0.1797, 0.4495, 0.6199], ["O", "9b", 0.1858, 0.4516, 0.3247]], "relaxed_in": "r²SCAN", "starting_structure": "a guess, made by putting other elements into another crystal's structure, and relaxing or resizing it with learned potentials"}, "ground_state": {"method": "r²SCAN", "program": "dft", "energy_above_hull_meV_per_atom": 0, "band_gap_eV": 2.33, "magnetic_order": "none"}, "notes_on_the_results": {"notes": ["The valence bands are as high at Γ, to within 0.01 eV.", "The gap with spin–orbit coupling is HSE06's, less the 0.01 eV that the coupling takes from the gap in r²SCAN on this structure."]}, "run_times": {"this_property": ["HSE06 single point with band energies (34 atoms, 25 k-points, bands at 4 k-points): 86 s on 16 vCPUs (AMD EPYC).", "r²SCAN+SOC single point with band energies (34 atoms, 25 k-points, with a search for the band edges over many further k-points): 1.9 min on 16 vCPUs (AMD EPYC).", "Together these used 53 vCPU-minutes.", "Of these, the runs added for a study of the band edges with spin–orbit coupling (methods run: r²SCAN+SOC) used 30 vCPU-minutes.", "A calculation may also rest on runs that weren't added for it."]}}